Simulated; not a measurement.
{"series": "added X (6.5 per nm², or 1/2 for each (1×1) cell of the unreconstructed face), on TiN(111), with a full layer of O in the places of the next N", "what_changes": "the halogen X", "about": "These values are gathered from the members' own records, and the series may have further members that aren't given here. A pair of members is compared in the methods that have both. The methods disagree on it if two put it in opposite orders, each by more than any stated margin, and it's otherwise too close to tell if one is within that margin. Signs are counted likewise. A percentage is null where the mean size is within the margin. Agreement between methods doesn't show that they're right.", "quantities": [{"quantity": "the mean energy of 1/2 X₂(g) → X(surface), in eV", "methods_and_checks": ["r²SCAN+rVV10, on the lowest structures that a search on learned potentials and DFT's relaxations found. A mean or a change counts from the starting surface. RPBE and rev-vdW-DF2 are single points on the r²SCAN+rVV10 structures and lattice, and of those only rev-vdW-DF2 has dispersion. The cell keeps the untreated lattice, so a modified layer can be strained. Energies have no zero-point, thermal or spin–orbit terms, and none is a barrier. These values haven't been checked against measurements."], "members": [{"member": "F", "note": "Back bonds broken in the cell: 9. Added atoms that lie beneath a neighbour: 0. Atoms other than H, N, O, S and halogens that lie over 1.2 Å from the starting places that they best match: 3 Ti (up to 2.2 Å; 3 lifted by over 1.5 Å, and at most 2.2).", "r²SCAN+rVV10": -3.81, "RPBE": -3.45, "rev-vdW-DF2": -3.52}, {"member": "Cl", "note": "Back bonds broken in the cell: 12. Added atoms that lie beneath a neighbour: 0. Atoms other than H, N, O, S and halogens that lie over 1.2 Å from the starting places that they best match: 4 Ti (up to 2.3 Å; 4 lifted by over 1.5 Å, and at most 2.3).", "r²SCAN+rVV10": -1.71, "RPBE": -1.39, "rev-vdW-DF2": -1.47}], "agreement": {"margin": 0.03, "all methods": {"on_each_member's_sign": {"agree": 2, "disagree": 0}, "on_each_pair's_order": {"agree": 1, "disagree": 0}}, "RPBE against r²SCAN+rVV10": {"on_each_member's_sign": {"agree": 2, "disagree": 0}, "on_each_pair's_order": {"agree": 1, "disagree": 0}, "mean_difference": 0.34, "mean_absolute_difference_as_percent_of_the_mean_size": 12.3, "mean_absolute_difference_in_changes_between_members_as_percent_of_their_mean_size": 1.9}, "rev-vdW-DF2 against r²SCAN+rVV10": {"on_each_member's_sign": {"agree": 2, "disagree": 0}, "on_each_pair's_order": {"agree": 1, "disagree": 0}, "mean_difference": 0.265, "mean_absolute_difference_as_percent_of_the_mean_size": 9.6, "mean_absolute_difference_in_changes_between_members_as_percent_of_their_mean_size": 2.4}}}, {"quantity": "the change of the work function, in eV", "methods_and_checks": ["r²SCAN+rVV10, on the lowest structures that a search on learned potentials and DFT's relaxations found. A mean or a change counts from the starting surface. RPBE and rev-vdW-DF2 are single points on the r²SCAN+rVV10 structures and lattice, and of those only rev-vdW-DF2 has dispersion. The cell keeps the untreated lattice, so a modified layer can be strained. Energies have no zero-point, thermal or spin–orbit terms, and none is a barrier. These values haven't been checked against measurements. A rebuilt layer's shift of levels depends on the structure that its search ended in, which all the methods share. In 76 such layers a second search moved it by a mean 22% (0.24 eV) in r²SCAN+rVV10, and by up to 2 eV, with a change of sign. It moved 78 plain overlayers' shifts by a mean 4%, and seven of those by 0.05 to 0.5 eV."], "members": [{"member": "F", "r²SCAN+rVV10": 0.72, "RPBE": 0.72, "rev-vdW-DF2": 0.68}, {"member": "Cl", "r²SCAN+rVV10": 0.68, "RPBE": 0.75, "rev-vdW-DF2": 0.58}], "agreement": {"margin": 0.03, "all methods": {"on_each_member's_sign": {"agree": 2, "disagree": 0}, "on_each_pair's_order": {"agree": 0, "disagree": 0, "too_close_to_tell": 1}}, "RPBE against r²SCAN+rVV10": {"on_each_member's_sign": {"agree": 2, "disagree": 0}, "on_each_pair's_order": {"agree": 0, "disagree": 0, "too_close_to_tell": 1}, "mean_difference": 0.035, "mean_absolute_difference_as_percent_of_the_mean_size": 5.0, "mean_absolute_difference_in_changes_between_members_as_percent_of_their_mean_size": 175.0}, "rev-vdW-DF2 against r²SCAN+rVV10": {"on_each_member's_sign": {"agree": 2, "disagree": 0}, "on_each_pair's_order": {"agree": 1, "disagree": 0}, "mean_difference": -0.07, "mean_absolute_difference_as_percent_of_the_mean_size": 10.0, "mean_absolute_difference_in_changes_between_members_as_percent_of_their_mean_size": 150.0}}}, {"quantity": "the energy to take off TiX₄(g), in eV", "methods_and_checks": ["r²SCAN+rVV10. Each value is one local removal from the lowest structure that a search found, with ligands from within 5 Å. What stays behind was only relaxed, so a value is an upper bound, and can jump by several eV between members with the atom that was within reach and how well its hole heals. All the methods share those structures, so their agreement doesn't make such a jump a trend in etching. None has been checked against a measurement. RPBE and rev-vdW-DF2 are single points on the r²SCAN+rVV10 structures and lattice, and of those only rev-vdW-DF2 has dispersion. The cell keeps the untreated lattice, so a modified layer can be strained. Energies have no zero-point, thermal or spin–orbit terms, and none is a barrier."], "members": [{"member": "F", "note": "Bonds cut: 3 Ti–O and 3 Ti–F. It had 3 of its 4 ligands, and took 1 from other atoms.", "r²SCAN+rVV10": 1.7, "RPBE": -0.35, "rev-vdW-DF2": 1.1}, {"member": "Cl", "note": "Bonds cut: 3 Ti–O and 3 Ti–Cl. It had 1 of its 4 ligands, and took 3 from other atoms.", "r²SCAN+rVV10": 1.34, "RPBE": -0.42, "rev-vdW-DF2": 1.11}], "agreement": {"margin": 0.03, "all methods": {"on_each_member's_sign": {"agree": 0, "disagree": 2}, "on_each_pair's_order": {"agree": 0, "disagree": 0, "too_close_to_tell": 1}}, "RPBE against r²SCAN+rVV10": {"on_each_member's_sign": {"agree": 0, "disagree": 2}, "on_each_pair's_order": {"agree": 1, "disagree": 0}, "mean_difference": -1.9, "mean_absolute_difference_as_percent_of_the_mean_size": 125.3, "mean_absolute_difference_in_changes_between_members_as_percent_of_their_mean_size": 80.6}, "rev-vdW-DF2 against r²SCAN+rVV10": {"on_each_member's_sign": {"agree": 2, "disagree": 0}, "on_each_pair's_order": {"agree": 0, "disagree": 0, "too_close_to_tell": 1}, "mean_difference": -0.415, "mean_absolute_difference_as_percent_of_the_mean_size": 27.3, "mean_absolute_difference_in_changes_between_members_as_percent_of_their_mean_size": 102.8}}}]}